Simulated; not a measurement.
{"formula": "Na3SiS3", "space_group": "P2_1/c", "property": "Bader charges", "method": {"name": "r²SCAN, with Bader's analysis of the density", "program": "our DFT code", "known_error": "In our tests on over 100 crystals, our DFT code's and VASP's mean charges of an element differed by 0.01 e in the median, and by about 0.3 e at most, in perchlorates, where our DFT code's match a calculation with all the electrons."}, "notes": ["A Bader charge is not an oxidation state: in a salt it's usually smaller, and in an alloy it also counts how the atoms share the space.", "Our own script averages the atoms' charges, and gives any maximum of the density on a bond between two like atoms of a non-metal or metalloid to those atoms.", "The remaining notes are on the crystal's structure and ground state.", "The gap in r²SCAN is typically 20 to 30% too narrow, by our tests."], "values": {"mean_charges_e": {"Na": 0.86, "Si": 2.0, "S": -1.53}, "mean_basin_volumes_Å3": {"Na": 9.9, "Si": 8.7, "S": 37.7}}, "structure": {"cell": {"a": 7.939, "b": 11.151, "c": 7.761, "beta": 118.13}, "sites": [["Na", "4e", 0.0006, 0.1692, 0.0169], ["Na", "4e", 0.2277, 0.5628, 0.222], ["Na", "4e", 0.4657, 0.2217, 0.7656], ["Si", "4e", 0.3413, 0.5088, 0.8778], ["S", "4e", 0.1714, 0.1172, 0.434], ["S", "4e", 0.2529, 0.6887, 0.8866], ["S", "4e", 0.3344, 0.028, 0.1056]], "relaxed_in": "r²SCAN", "starting_structure": "a guess, made by putting other elements into another crystal's structure, and relaxing or resizing it with learned potentials"}, "ground_state": {"method": "r²SCAN", "program": "our DFT code", "energy_above_hull_meV_per_atom": 0, "magnetic_order": "none"}, "run_times": {"this_property": ["Our DFT code, r²SCAN single point with Bader charges (28 atoms, 90 k-points): 23 s on 16 vCPUs (Intel Xeon)."]}}